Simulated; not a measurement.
{"formula": "Sr2GdO4", "space_group": "Pbam", "property": "plasma frequency and Fermi velocity", "method": {"name": "r²SCAN", "program": "The DFT code and BoltzTraP2 26.3.1", "known_error": "In our tests on 28 metals, its plasma frequencies missed the measured ones by 13% in the median and were mostly too high, most of all in the magnets Fe and FeSn, at 1.7 and 2.6 times the measured."}, "notes": ["BoltzTraP2 interpolated the bands from 420 irreducible k-points. The sums over the Fermi surface are at 300 K, without spin–orbit coupling. The plasma frequency is Drude's, unscreened. All electrons are taken to have one mean free path λ, which isn't calculated. Correlations that make electrons heavier are left out.", "These are the figures of the magnetic order that is given, and can change much with that order.", "The remaining notes are on the crystal's structure and ground state.", "Without a U, r²SCAN can turn an insulating oxide or halide with moments into a metal.", "r²SCAN can give a metal moments that are too large, or that the real one lacks, and can choose the wrong order."], "values": {"plasma_frequency_eV": 0.88, "rms_fermi_velocity_1e5_m_per_s": 1.3, "resistivity_times_mean_free_path_1e-16_ohm_m2": 93.4, "lowest_plasma_frequency_eV": 0.57, "highest_plasma_frequency_eV": 1.23, "resistivity_times_mean_free_path_along_best_axis_1e-16_ohm_m2": 50.9, "resistivity_times_mean_free_path_along_worst_axis_1e-16_ohm_m2": 180, "spin_polarisation_of_current_percent": 100}, "structure": {"cell": {"a": 6.186, "b": 10.09, "c": 3.607}, "sites": [["Sr", "4g", 0.0685, 0.3221, 0], ["Gd", "2b", 0, 0, 0.5], ["O", "4g", 0.2278, 0.0477, 0], ["O", "4h", 0.1432, 0.8018, 0.5]], "relaxed_in": "r²SCAN", "starting_structure": "a guess, made by putting other elements into another crystal's structure, and relaxing or resizing it with learned potentials"}, "ground_state": {"method": "r²SCAN", "program": "dft", "energy_above_hull_meV_per_atom": 80, "magnetic_order": "ferromagnetic"}, "notes_on_the_results": {"notes": ["The plasma frequency is 1.23 eV along c, 0.68 along b and 0.57 along a, with a root mean square of 0.88.", "The resistivity times λ is 50.9 × 10⁻¹⁶ Ω m² along c, 145 along b and 180 along a, with a harmonic mean of 93.4.", "The mean plasma frequency is 0.88 eV for the majority spin and 0.00 eV for the minority spin, which add in squares. In these sums the two spins have 0.28 and 0.00 states per eV and atom. With one relaxation time, the current's spin polarisation is 100%, in favour of the majority spin."]}, "run_times": {"this_property": ["r²SCAN single point with band energies, 5 runs (14 atoms, 448 k-points, spin-polarised): from 31 s (bands at 78 k-points) to 47 s (bands at 320 k-points) on 16 vCPUs, summing to 3.1 min.", "BoltzTraP2, band interpolation and Boltzmann transport, 3 runs (14 atoms, 6 bands): from 4 s (78 irreducible k-points) to 4 s (420 irreducible k-points) on 4 vCPUs (AMD EPYC), summing to 12 s.", "Together these used 51 vCPU-minutes."]}}